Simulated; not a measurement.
{"formula": "Ba5Ta2O10", "space_group": "Cmc2_1", "property": "pair of antisites", "of": {"defect": "Ba and Ta on each other's sites", "charge": 0}, "method": {"name": "r²SCAN supercell, relaxed in a fixed cell", "program": "dft", "known_error": "It wasn't checked against measurement; in our tests larger cells changed it by up to 0.52 eV, and may change it by more where the two atoms aren't neighbours or leave their sites."}, "notes": ["Two nearby atoms of unlike elements, from among Ba and Ta, were exchanged in a supercell of 102 atoms that repeats every 10.5 Å, and all atoms were relaxed in the fixed cell.", "Only the neutral defect was calculated, though in a crystal with a gap a charged one may cost less.", "An element's sites are numbered in the order in which the structure lists them.", "The values leave out spin–orbit coupling.", "The remaining notes are on the crystal's structure and ground state.", "In a wide-gap oxide of Ti, V, Nb, Ta, Mo or W, the gap in r²SCAN is typically 0 to 15% below the measured edge of absorption, by our tests."], "caution": "Some of these results are doubtful; see the notes after them.", "values": {"energy_to_exchange_two_nearby_atoms_eV": 1.28}, "structure": {"cell": {"a": 6.058, "b": 10.594, "c": 18.192}, "sites": [["Ba", "4a", 0, -0.0014, 0], ["Ba", "4a", 0, 0.0067, 0.2686], ["Ba", "4a", 0, 0.3138, 0.1122], ["Ba", "4a", 0, 0.3256, 0.8854], ["Ba", "4a", 0, 0.3442, 0.6567], ["Ta", "4a", 0, 0.3328, 0.4637], ["Ta", "4a", 0, 0.3434, 0.3033], ["O", "4a", 0, 0.0718, 0.1334], ["O", "4a", 0, 0.1941, 0.3734], ["O", "4a", 0, 0.475, 0.5259], ["O", "4a", 0, 0.4863, 0.7651], ["O", "8b", 0.2198, 0.4078, 0.3882], ["O", "8b", 0.2299, 0.2368, 0.5094], ["O", "8b", 0.2389, 0.2851, 0.2451]], "relaxed_in": "r²SCAN", "starting_structure": "a guess, made by putting other elements into another crystal's structure, and relaxing or resizing it with learned potentials"}, "ground_state": {"method": "r²SCAN", "program": "dft", "energy_above_hull_meV_per_atom": 5, "magnetic_order": "none"}, "notes_on_the_results": {"notes": ["Another defect let the crystal relax to a form that is 3 meV per atom lower, so the crystal is unstable at 0 K.", "The cheapest pair is Ba3–Ta2 (3.49 Å), whose exchange takes 1.28 eV.", "The mean distance to the atoms that were nearest to each site goes from 2.68 to 2.03 Å with Ta on Ba3's site (6 O, which end at 1.90 to 2.25 Å) and from 1.94 to 2.68 Å with Ba on Ta2's site (4 O, which end at 2.34 to 2.86 Å). Those atoms are each site's nearest before the swap, and needn't be so afterwards. The distances that shorten by 0.4 Å or more, to under 3.6 Å, are 1 O–Ta from 2.59 to 1.90 Å, 2 O–Ta from 2.83 to 1.91 Å, 2 O–Ta from 2.54 to 2.10 Å, 2 Ba–O from 3.19 to 2.55 Å, 1 O–Ta from 2.73 to 2.25 Å, 4 Ba–O from 3.21 to 2.76 Å and 18 more, which may include new bonds. In all, 5 O move by 0.8 to 2.2 Å.", "The crystal's gap in r²SCAN is 3.44 eV, and the swap leaves no level deep in it, and no free electrons or holes. Its filled levels lie up to about 0.2 eV above the valence band.", "The swap is set against the supercell relaxed without it, which lies 0.03 eV under the undistorted crystal. A learned potential (PET-OMat) finds the crystal itself ready to distort, as DFT does, so DFT started from the undistorted crystal. Other minima weren't looked for, and one may be lower. Also relaxed: Ba5–Ta2 (4.50 Å), 2.05 eV higher; Ba5–Ta2 (4.25 Å), 2.18 eV higher; Ba1–Ta1 (3.57 Å), 2.72 eV higher; Ba3–Ta1 (4.62 Å), 3.09 eV higher; Ba3–Ta1 (4.35 Å), 3.18 eV higher; Ba2–Ta2 (3.54 Å), 3.20 eV higher; Ba2–Ta1 (5.02 Å), 3.66 eV higher; Ba1–Ta2 (5.09 Å), 3.95 eV higher; Ba1–Ta2 (4.98 Å), 4.10 eV higher; Ba5–Ta1 (3.51 Å), 4.18 eV higher; Ba2–Ta2 (3.62 Å), 4.57 eV higher; Ba4–Ta2 (3.81 Å), 4.94 eV higher; and 4 more."]}, "run_times": {"this_property": ["The learned potential PET-OMat, relaxations of a supercell with an antisite pair (102 atoms, 17 defect positions): 2.6 min on 16 vCPUs (AMD EPYC).", "r²SCAN relaxation in a fixed cell, 18 runs (102 atoms, 3 k-points): from 37 s (7 steps) to 2.6 min (25 steps) on 16 vCPUs (AMD EPYC), summing to 31 min.", "r²SCAN single point, 37 runs: from 16 s (34 atoms, 48 k-points) to 58 s (102 atoms, 16 k-points) on 16 vCPUs (AMD EPYC), summing to 22 min.", "r²SCAN single point (34 atoms, 9 k-points): 15 s on 4 vCPUs (AMD EPYC).", "Together these used 15 vCPU-hours.", "Its runs, timed or not, include those on the perfect crystal."]}}